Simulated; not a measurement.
{"film": "amorphous Ga₂O₃", "defect": "one H in an oxygen vacancy", "series": "Single H atoms in oxygen vacancies in amorphous Ga₂O₃, from site to site", "method": "Plane-wave PAW DFT in our DFT code, at the one k-point (¼, ¼, ¼) and at the film's own fixed lattice. r²SCAN found the structures, with the middle of a smooth cutoff at 330 eV in the searches and then at 540 eV. HSE06, DD-PBE0 and HISS are single points at those structures, at 510 eV. DD-PBE0 has 1/ε∞ = 0.307 of exact exchange, by the film's calculated ε∞, and HISS is a double range-separated hybrid. An even number of electrons was relaxed without spin, and then tested for a lower magnetic state in r²SCAN, but in the hybrids only at saddles with a narrow gap. \"HSE06, relaxed\" is no single point, but has each structure converged again in HSE06. At each charge DFT relaxed starting structures about the site, and for a full shell that stayed there a learned potential proposed more. The lowest form at the site was taken, which needn't be the lowest in the cell. Where hops were searched, it then settled, step by step, into any lower minimum that it reaches with its electrons kept, either over less than 0.2 eV or, if that minimum is no hop away, by a way no higher than its lowest hop. Values are for the settled form unless they say otherwise. Only forms with the H on metal were searched, and a hydroxyl beside trapped electrons may lie lower. Further electrons count as the defect's if a metal within 4.2 Å of the H has a good share of them, so their trap may be a new bond beside it. Some starts at −1 moved metals or an O by 1 to 3 Å to make room for one, and how fast such a form arises is unknown. The learned potential followed up only the first round of those starts, and only where that gave a new or lower form. A hop moves an O or H by over 1.5 Å to another site, or changes what an H is bonded to. It keeps any trapped electrons at every minimum and saddle on its way, and in r²SCAN has a barrier back of at least 0.15 eV. Its barrier is r²SCAN's highest saddle over the start, with no zero-point energy or correction for images. Where it has several, those within 0.1 eV of that one were tested too, and some lower ones, as where its prefactor is large. Its rate adds the waiting time over any of them that lengthens the wait by a quarter or more in some method. An untested one may still be the slowest. A rate is along that one way, and counts no time in any minimum but the start. A hop's end may fall further. A single hop may be undone, so these aren't the activation energies of diffusion. Climbing-image nudged elastic bands (NEBs) ran towards the likeliest neighbouring minima. A saddle was sought at each hump, and any that converged was relaxed down both sides, until saddles, or NEBs with no hump, joined the two ends, or a few rounds had run. The lowest hops found are given, with each sort of end in turn. Rates are from harmonic transition-state theory with quantum modes and no thermal expansion, times Skodje and Truhlar's tunnelling factor for a parabolic barrier. A prefactor is one saddle's rate divided by exp(−barrier/kT), so it includes the zero-point energy, which the barrier leaves out. Every method's rate has r²SCAN's prefactor, in which any other mode within 15 cm⁻¹ of zero counts as 15. The modes are the whole cell's, at the lower cutoff. Structures and charges are r²SCAN's. In, Ga and Zn count as bonded to O within 2.65, 2.35 and 2.5 Å, and to H within 2.45, 2.2 and 2.25. A bond to O is broken or made if it passes that by 0.15 Å on both sides. Coordinates are in Å from the O, the vacant site, the H or the middle of two H.", "film's_making": "The film is modelled by 8 cubic, periodic and stoichiometric cells of 180 atoms, with no surface and no hydrogen of their own. A learned potential cooled each from a melt, at 10 K/ps from 1,900 to 700 K, at no pressure. r²SCAN relaxed the cells to zero pressure, though a cube keeps a shear stress of about 1 GPa, and aged them: it put a vacancy (neutral, and +2) or a proton at each O, or a hydride beside each metal atom, relaxed, undid that and relaxed again, and kept any form that was over 0.04 eV lower with no O–O or metal–metal bond. A wider search can still find lower ones. A sputtered or ALD film isn't made so, and its structure may differ.", "known_errors": "At 34 sites r²SCAN's search was repeated with twice the effort and another seed. Of their 50 lowest barriers, 37 stayed within 0.05 eV. The rest moved by a median of 24%, and three several-fold, mostly as the defect began in another form. At the full cutoff and with opposite finite differences, 12 hops' r²SCAN prefactors moved by 0.08 of a decade (root mean square; 20%), but the harmonic approximation itself wasn't tested. Converged again in cells eight times as large, in r²SCAN at the lower cutoff, 61 barriers moved by 0.10 eV (root mean square; 12% of their mean), and most where the defect rearranges the film widely. Nine more had saddles whose filled level lay over r²SCAN's conduction edge or within 0.3 eV of it, and at least four of those ionised. Even with their electrons kept at the defect, the nine fell by 25% on average (17% in HSE06 at those structures), and two by over 75%. At the same structures, 31 r²SCAN barriers differed in VASP by 0.05 eV (root mean square; 6%). Against the RPA at the same structures, 36 barriers of defects with H were on average 12% lower in r²SCAN, and 7 to 8% in HSE06 and DD-PBE0, while HISS's scattered by 12%. For 24 of bare vacancies, the root mean square difference was 5% in HSE06 and DD-PBE0, 10% in r²SCAN and 14% in HISS.", "lab_check": "We found no measured barrier or rate that is known to be this defect's, so these values are unchecked. Models of films' anneals and transistors' drift that were built on like calculations have missed their tests against measurements.", "cell": {"atoms": "Ga72 O108", "side_Å": 12.95, "film's_density_g/cm³": 5.26}, "site": "cell 1, site 80 (Ga3), an O that was chosen at random, apart from its cell's others", "charges": [{"charge": "+1", "start": {"vacant_O_site_in_the_perfect_film": {"its_metals_(and_how_many_O_each_has)": "Ga at 1.83 Å (4 O), Ga at 1.93 Å (5 O), Ga at 1.95 Å (5 O)", "Bader_charge_e": -1.32, "electron's_potential_energy_over_the_mean_at_O_eV": -0.22}, "hydrogen_is": "H on metal", "hydrogen": [{"nearest_O_Å": 2.458, "its_metals": "Ga at 1.59 Å (4 O)", "Bader_charge_e": -0.45}]}, "search": "50 relaxations at neighbouring places, 43 NEBs and 47 saddles", "hops": [{"hop": "H moves among the metals", "saddles_on_the_way": 1, "H_moves_Å": [2.38], "film's_change": {"furthest_move": "Ga by 1.77 Å", "move_over_0.5_Å": "3 Ga and 4 O", "bonds_broken": "5 Ga–O", "bonds_made": "4 Ga–O"}, "saddle": {"its_unstable_mode_moves_most": "Ga", "hydrogen": [{"nearest_O_Å": 2.368, "its_metals": "Ga at 1.72 Å (3 O), Ga at 1.96 Å (5 O)", "Bader_charge_e": -0.49}], "atoms_within_3.5_Å_of_the_moving_H_xyz": "H 0.00 0.00 0.00; Ga 0.88 -0.79 1.25; Ga -0.05 -1.22 -1.53; O 0.57 -2.29 0.15; O -0.25 -0.26 2.60; O -0.85 0.34 -2.46; O 1.67 -0.74 -1.99; O 1.37 2.23 -0.90; O 2.64 -0.20 0.95; Ga 0.14 1.91 -2.26; O -1.92 -1.91 -1.53; Ga 3.00 -0.84 -0.74; O -3.11 0.45 -0.67; Ga -3.04 -1.40 -0.22", "imaginary_wavenumber_cm⁻¹": 123}, "end": {"hydrogen_is": "H on metal", "hydrogen": [{"nearest_O_Å": 2.323, "its_metals": "Ga at 1.53 Å (3 O)", "Bader_charge_e": -0.37}]}, "end_over_the_start_eV": {"r²SCAN": 0.18, "HSE06": 0.17, "DD-PBE0": 0.16, "HISS": 0.11, "HSE06, relaxed": 0.17}, "barrier_eV": {"r²SCAN": 1.23, "HSE06": 1.23, "DD-PBE0": 1.24, "HISS": 1.24, "HSE06, relaxed": 1.23}, "barrier's_range_across_methods": {"eV": 0.01, "percent_of_their_mean": 1}, "zero-point_change_eV": -0.01, "rates": {"100 °C": {"prefactor_THz": 11.0, "log10_of_the_rate_per_second": {"r²SCAN": -3.6, "HSE06": -3.6, "DD-PBE0": -3.7, "HISS": -3.7, "HSE06, relaxed": -3.6}, "range_in_decades": 0.1, "H's_rate_over_D's": 1.1}, "250 °C": {"prefactor_THz": 10.0, "log10_of_the_rate_per_second": {"r²SCAN": 1.1, "HSE06": 1.2, "DD-PBE0": 1.1, "HISS": 1.1, "HSE06, relaxed": 1.2}, "range_in_decades": 0.1, "H's_rate_over_D's": 1.1}, "400 °C": {"prefactor_THz": 10.0, "log10_of_the_rate_per_second": {"r²SCAN": 3.8, "HSE06": 3.8, "DD-PBE0": 3.7, "HISS": 3.7, "HSE06, relaxed": 3.8}, "range_in_decades": 0.1, "H's_rate_over_D's": 1.1}}}, {"hop": "from H on metal to a hydroxyl", "saddles_on_the_way": 2, "H_moves_Å": [2.13], "film's_change": {"furthest_move": "Ga by 1.14 Å", "move_over_0.5_Å": "3 Ga and 5 O", "bonds_broken": "7 Ga–O", "bonds_made": "6 Ga–O"}, "saddle": {"its_unstable_mode_moves_most": "H", "hydrogen": [{"nearest_O_Å": 1.285, "next_O_Å": 2.59, "between_those_O_Å": 2.94, "nearest_O's_metals": "Ga at 1.88 Å (4 O), Ga at 1.89 Å (4 O)", "Bader_charge_e": 0.16}], "atoms_within_3.5_Å_of_the_moving_H_xyz": "H 0.00 0.00 0.00; O 1.06 -0.46 0.57; Ga -0.44 0.96 -1.39; Ga 1.12 0.67 2.09; O 1.38 1.14 -1.87; Ga 1.73 -2.21 0.64; O -0.62 -0.29 -2.80; Ga 2.68 1.07 -0.55; O 0.01 -2.94 0.69; Ga -1.21 -2.18 1.78; O -0.29 1.72 2.71; O 2.48 1.67 1.22; O -1.20 -0.76 2.95; Ga -3.42 0.67 -0.07", "imaginary_wavenumber_cm⁻¹": 1131}, "end": {"hydrogen_is": "a hydroxyl", "hydrogen": [{"nearest_O_Å": 0.975, "next_O_Å": 2.5, "between_those_O_Å": 2.64, "nearest_O's_metals": "Ga at 1.92 Å (4 O), Ga at 1.96 Å (4 O)", "Bader_charge_e": 0.57}], "trapped_electrons": {"of_the_highest_filled_level": "Ga with 3 O has 30% (and gains 0.93 e), Ga with 4 O has 13% (and gains 0.33 e)", "closest_of_those_metals": "Ga–Ga at 2.71 Å, against 3.22 in the perfect film"}}, "end_over_the_start_eV": {"r²SCAN": 1.14, "HSE06": 1.06, "DD-PBE0": 1.03, "HISS": 1.01, "HSE06, relaxed": 1.06}, "barrier_eV": {"r²SCAN": 1.51, "HSE06": 1.54, "DD-PBE0": 1.55, "HISS": 1.58, "HSE06, relaxed": 1.53}, "barrier's_range_across_methods": {"eV": 0.07, "percent_of_their_mean": 4}, "zero-point_change_eV": -0.04, "rates": {"100 °C": {"prefactor_THz": 200.0, "log10_of_the_rate_per_second": {"r²SCAN": -6.1, "HSE06": -6.5, "DD-PBE0": -6.7, "HISS": -7.0, "HSE06, relaxed": -6.4}, "range_in_decades": 0.9, "H's_rate_over_D's": 3.2}, "250 °C": {"prefactor_THz": 100.0, "log10_of_the_rate_per_second": {"r²SCAN": -0.6, "HSE06": -0.8, "DD-PBE0": -1.0, "HISS": -1.2, "HSE06, relaxed": -0.8}, "range_in_decades": 0.7, "H's_rate_over_D's": 2.1}, "400 °C": {"prefactor_THz": 78.0, "log10_of_the_rate_per_second": {"r²SCAN": 2.6, "HSE06": 2.4, "DD-PBE0": 2.3, "HISS": 2.1, "HSE06, relaxed": 2.4}, "range_in_decades": 0.5, "H's_rate_over_D's": 1.8}}}, {"hop": "from H on metal to a hydroxyl", "saddles_on_the_way": 4, "H_moves_Å": [2.67], "film's_change": {"furthest_move": "Ga by 1.70 Å", "move_over_0.5_Å": "9 Ga and 11 O", "bonds_broken": "12 Ga–O", "bonds_made": "12 Ga–O"}, "saddle": {"its_unstable_mode_moves_most": "H", "hydrogen": [{"nearest_O_Å": 1.437, "next_O_Å": 2.4, "between_those_O_Å": 2.86, "nearest_O's_metals": "Ga at 2.02 Å (5 O), Ga at 2.02 Å (5 O), Ga at 2.06 Å (5 O)", "its_metals": "Ga at 1.66 Å (3 O), Ga at 2.11 Å (4 O)", "Bader_charge_e": -0.08}], "atoms_within_3.5_Å_of_the_moving_H_xyz": "H 0.00 0.00 0.00; O -0.77 -1.04 -0.61; Ga -0.67 0.91 1.22; Ga 1.94 0.84 -0.06; O 1.90 -0.44 -1.40; O -0.32 -1.54 2.00; Ga 0.66 -1.71 -1.86; Ga -2.39 0.06 -1.13; O -2.47 0.59 0.73; Ga -0.71 -2.71 0.60; O 2.29 0.26 1.73; O 1.24 2.47 -0.89; O -1.01 2.75 0.74; Ga -0.59 2.78 -1.09; O -1.63 1.56 -2.06; Ga 1.46 -1.27 2.49; O -1.01 0.76 3.02; O -0.44 -1.02 -3.16; O 0.39 -3.31 -0.85", "imaginary_wavenumber_cm⁻¹": 1097}, "end": {"hydrogen_is": "a hydroxyl", "hydrogen": [{"nearest_O_Å": 0.978, "next_O_Å": 2.4, "between_those_O_Å": 2.85, "nearest_O's_metals": "Ga at 2.07 Å (5 O), Ga at 2.11 Å (5 O), Ga at 2.24 Å (5 O)", "Bader_charge_e": 0.49}], "trapped_electrons": {"of_the_highest_filled_level": "Ga with 3 O has 22% (and gains 0.85 e), Ga with 4 O has 13% (and gains 0.35 e)", "closest_of_those_metals": "Ga–Ga at 2.59 Å, against 3.22 in the perfect film"}}, "end_over_the_start_eV": {"r²SCAN": 0.93, "HSE06": 0.86, "DD-PBE0": 0.86, "HISS": 0.9, "HSE06, relaxed": 0.87}, "barrier_eV": {"r²SCAN": 1.72, "HSE06": 1.74, "DD-PBE0": 1.74, "HISS": 1.8, "HSE06, relaxed": 1.74}, "barrier's_range_across_methods": {"eV": 0.07, "percent_of_their_mean": 4}, "zero-point_change_eV": -0.03, "rates": {"100 °C": {"prefactor_THz": 52.0, "log10_of_the_rate_per_second": {"r²SCAN": -9.6, "HSE06": -9.7, "DD-PBE0": -9.8, "HISS": -10.6, "HSE06, relaxed": -9.7}, "range_in_decades": 1.0, "H's_rate_over_D's": 2.6}, "250 °C": {"prefactor_THz": 29.0, "log10_of_the_rate_per_second": {"r²SCAN": -3.1, "HSE06": -3.3, "DD-PBE0": -3.3, "HISS": -3.9, "HSE06, relaxed": -3.3}, "range_in_decades": 0.7, "H's_rate_over_D's": 1.8}, "400 °C": {"prefactor_THz": 23.0, "log10_of_the_rate_per_second": {"r²SCAN": 0.5, "HSE06": 0.4, "DD-PBE0": 0.3, "HISS": -0.1, "HSE06, relaxed": 0.4}, "range_in_decades": 0.6, "H's_rate_over_D's": 1.6}}}]}], "note_on_the_runs": "A run of rough relaxations has up to four, with the time of all and the steps of the longest.", "run_times": ["rough r²SCAN relaxations of a search, in our DFT code, 18 runs (180 atoms): 357 to 658 s each on 8 vCPUs (AMD EPYC).", "rough r²SCAN bands, with their saddles and descents, in our DFT code, 43 runs (180 atoms): 171 to 2,114 s each on 8 vCPUs (AMD EPYC).", "r²SCAN saddle search and single point, in our DFT code, 3 runs (180 atoms): 328 to 364 s each on 8 vCPUs (AMD EPYC).", "single points in HSE06, DD-PBE0, HISS, with the search for lower states, in our DFT code, 6 runs (180 atoms): 44 to 58 s each on one H200.", "HSE06 saddle search and single point, in our DFT code, 3 runs (180 atoms): 25 to 34 s each on one H200.", "r²SCAN relaxation and single point, in our DFT code, 3 runs (180 atoms): 230 to 300 s each on 8 vCPUs (AMD EPYC).", "HSE06 relaxation and single point, in our DFT code, 3 runs (180 atoms): 19 to 29 s each on one H200.", "the whole cell's rough r²SCAN force constants, by finite differences, in our DFT code, 4 runs (180 atoms): 193 to 228 s each on one H200."]}